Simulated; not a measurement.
{"formula": "La3Y13O24", "space_group": "C2", "property": "band gap", "method": {"name": "HSE06, without phonons or spin–orbit coupling, but for the values that name the coupling", "program": "dft"}, "notes": ["HSE06's band edges were sought on its k-mesh, at points where the ground state's bands lie at or near their edges, and where its own levels pointed to a narrower gap. So a place that symmetry doesn't fix is usually taken from those bands, and is only rough.", "Coordinates of k are in the reciprocal axes of the conventional cell."], "values": {"band_gap_eV": 5.22, "gap_type": "indirect", "valence_top_at": "near k = (0.76, 0, −0.02)", "conduction_bottom_at": "Γ", "least_direct_gap_eV": 5.38, "least_direct_gap_at": "Γ", "band_gap_with_spin_orbit_eV": 5.2}, "structure": {"cell": {"a": 15.157, "b": 10.759, "c": 10.746, "beta": 134.78}, "sites": [["La", "2a", 0, 0, 0], ["La", "4c", 0.2199, 0.5264, 0.9707], ["Y", "2a", 0, 0.4899, 0], ["Y", "2b", 0, 0.0599, 0.5], ["Y", "2b", 0, 0.5624, 0.5], ["Y", "4c", 0.0048, 0.7742, 0.2538], ["Y", "4c", 0.0065, 0.2806, 0.2618], ["Y", "4c", 0.2191, 0.0282, 0.4716], ["Y", "4c", 0.2476, 0.7792, 0.7123], ["Y", "4c", 0.2492, 0.2751, 0.7792], ["O", "4c", 0.0971, 0.406, 0.7005], ["O", "4c", 0.0968, 0.6467, 0.9926], ["O", "4c", 0.098, 0.9076, 0.4873], ["O", "4c", 0.1056, 0.153, 0.2232], ["O", "4c", 0.1229, 0.1422, 0.771], ["O", "4c", 0.1275, 0.9043, 0.9759], ["O", "4c", 0.1298, 0.636, 0.478], ["O", "4c", 0.131, 0.4204, 0.2822], ["O", "4c", 0.1329, 0.3649, 0.0162], ["O", "4c", 0.134, 0.6855, 0.7497], ["O", "4c", 0.1421, 0.1761, 0.5242], ["O", "4c", 0.1487, 0.8749, 0.2736]], "relaxed_in": "r²SCAN", "starting_structure": "a guess, made by putting other elements into another crystal's structure, and relaxing or resizing it with learned potentials"}, "ground_state": {"method": "r²SCAN", "program": "dft", "energy_above_hull_meV_per_atom": 17, "band_gap_eV": 4.19, "magnetic_order": "none"}, "notes_on_the_results": {"notes": ["The gap with spin–orbit coupling is HSE06's, less the 0.02 eV that the coupling takes from the gap in r²SCAN on this structure."], "on_the_method": {"known_error": "In our tests on crystals other than halides to which it gave 4 to 6 eV, HSE06 missed 14 measured band gaps by 0.4 eV on average, nearly always too narrow, and 28 edges of absorption by as much, either way."}}, "run_times": {"this_property": ["HSE06 single point with band energies (40 atoms, 2×2×2 k-mesh, bands at 1 k-point): 91 s on 16 vCPUs (Intel Xeon).", "r²SCAN+SOC single point with band energies (40 atoms, 24 k-points, with a search for the band edges over many further k-points): 3.6 min on 16 vCPUs (AMD EPYC).", "Together these used 82 vCPU-minutes.", "Of these, the runs added for a study of the band edges with spin–orbit coupling (methods run: r²SCAN+SOC) used 58 vCPU-minutes.", "A calculation may also rest on runs that weren't added for it."]}}